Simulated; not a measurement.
{"series": "Paramagnetic N as an interstitial, at the charge 0, with S = 1/2", "what_changes": "the host or the site, and with them perhaps the atom that holds the spin", "about": "These values are gathered from the members' own records, and the series may have further members that aren't given here. A pair of members is compared in the methods that have both. The methods disagree on it if two put it in opposite orders, each by more than any stated margin, and it's otherwise too close to tell if one is within that margin. Signs are counted likewise. A percentage is null where the mean size is within the margin. Agreement between methods doesn't show that they're right.", "quantities": [{"quantity": "the isotropic hyperfine coupling of ¹⁴N, in MHz", "methods_and_checks": ["These are calculated by DFT in VASP, in HSE06, a dielectric-dependent PBE0, r²SCAN and PBEsol, all at HSE06's static structure, with no spin–orbit coupling. Even in the hybrids, a small isotropic part can be off by tens of per cent or more for that reason, as each record's tests on radicals show. Each cell has one k-point. For the same spin density a coupling goes as 1/S. Against measured couplings, HSE06's median error in size was 7% for nuclei other than transition-metal guests' own, which passed our check, and 39% for those, which missed it: d³ and d⁵ ions were too small, and the d⁷ and d⁸ ions of Co, Ni and Cu too large."], "members": [{"member": "N_i(0) in 3C-SiC", "note": "its own record has a further note", "HSE06": -2.41, "DD-PBE0": -2.48, "r²SCAN": 2.35, "PBEsol": -2.82}, {"member": "N_i(0) in 4H-SiC", "HSE06": -2.1, "DD-PBE0": -2.11, "r²SCAN": 2.47, "PBEsol": -2.28}, {"member": "N_i(0) in Hf₀.₅Zr₀.₅O₂ in hafnia's polar orthorhombic form, with Hf and Zr in alternate (001) planes", "note": "a small coupling of Zr is rough", "HSE06": 25.4, "DD-PBE0": 23.2}, {"member": "N_i(0) in bixbyite In₂O₃", "HSE06": 18.3, "DD-PBE0": 17.5}, {"member": "N_i(0) in crystalline InGaZnO₄, with Ga and Zn ordered in rows", "HSE06": 30.1, "DD-PBE0": 29.7}, {"member": "N_i(0) in diamond", "HSE06": -10.1, "DD-PBE0": -9.36, "r²SCAN": -8.08, "PBEsol": -7.85}, {"member": "N_i(0) in monoclinic HfO₂", "HSE06": 25.2, "DD-PBE0": 23.8}, {"member": "N_i(0) in monoclinic ZrO₂", "note": "a small coupling of Zr is rough; never the lowest charge", "HSE06": 24.0, "DD-PBE0": 21.9}, {"member": "N_i(0) in silicon", "HSE06": 5.27, "DD-PBE0": 4.67, "r²SCAN": 7.43, "PBEsol": 3.23}, {"member": "N_i(0) in wurtzite ZnO", "HSE06": 31.6, "DD-PBE0": 30.5}, {"member": "N_i(0) in zinc-blende GaAs", "HSE06": 2.72, "DD-PBE0": 2.09, "r²SCAN": 7.21, "PBEsol": 1.73}, {"member": "N_i(0) in α-Al₂O₃", "HSE06": 14.0, "PBEsol": 8.41}, {"member": "N_i(0) in α-quartz SiO₂", "HSE06": 10.4, "DD-PBE0": 13.7, "PBEsol": 4.6}, {"member": "N_i(0) in β-Ga₂O₃", "HSE06": 30.4, "DD-PBE0": 30.9}]}, {"quantity": "the net spin in the space that is nearer to the guest than to any other atom, in electrons", "methods_and_checks": ["These are calculated by DFT in VASP, in HSE06, a dielectric-dependent PBE0, r²SCAN and PBEsol, all at HSE06's static structure, with no spin–orbit coupling. Even in the hybrids, a small isotropic part can be off by tens of per cent or more for that reason, as each record's tests on radicals show. Each cell has one k-point. For the same spin density a coupling goes as 1/S. Against measured couplings, HSE06's median error in size was 7% for nuclei other than transition-metal guests' own, which passed our check, and 39% for those, which missed it: d³ and d⁵ ions were too small, and the d⁷ and d⁸ ions of Co, Ni and Cu too large."], "members": [{"member": "N_i(0) in 3C-SiC", "note": "its own record has a further note", "HSE06": 0.068, "DD-PBE0": 0.069, "r²SCAN": 0.068, "PBEsol": 0.073}, {"member": "N_i(0) in 4H-SiC", "HSE06": 0.071, "DD-PBE0": 0.072, "r²SCAN": 0.07, "PBEsol": 0.077}, {"member": "N_i(0) in Hf₀.₅Zr₀.₅O₂ in hafnia's polar orthorhombic form, with Hf and Zr in alternate (001) planes", "note": "a small coupling of Zr is rough", "HSE06": 0.696, "DD-PBE0": 0.686, "r²SCAN": 0.682, "PBEsol": 0.621}, {"member": "N_i(0) in bixbyite In₂O₃", "HSE06": 0.547, "DD-PBE0": 0.545, "r²SCAN": 0.541, "PBEsol": 0.495}, {"member": "N_i(0) in crystalline InGaZnO₄, with Ga and Zn ordered in rows", "HSE06": 0.748, "DD-PBE0": 0.748, "r²SCAN": 0.739, "PBEsol": 0.686}, {"member": "N_i(0) in diamond", "HSE06": 0.008, "DD-PBE0": 0.009, "r²SCAN": 0.006, "PBEsol": 0.013}, {"member": "N_i(0) in monoclinic HfO₂", "HSE06": 0.711, "DD-PBE0": 0.705, "r²SCAN": 0.696, "PBEsol": 0.635}, {"member": "N_i(0) in monoclinic ZrO₂", "note": "a small coupling of Zr is rough; never the lowest charge", "HSE06": 0.697, "DD-PBE0": 0.687, "r²SCAN": 0.681, "PBEsol": 0.62}, {"member": "N_i(0) in silicon", "HSE06": 0.022, "DD-PBE0": 0.018, "r²SCAN": 0.022, "PBEsol": 0.013}, {"member": "N_i(0) in wurtzite ZnO", "HSE06": 0.747, "DD-PBE0": 0.743, "r²SCAN": 0.73, "PBEsol": 0.673}, {"member": "N_i(0) in zinc-blende GaAs", "HSE06": 0.069, "DD-PBE0": 0.068, "r²SCAN": 0.071, "PBEsol": 0.065}, {"member": "N_i(0) in α-Al₂O₃", "HSE06": 0.479, "DD-PBE0": 0.489, "r²SCAN": 0.469, "PBEsol": 0.438}, {"member": "N_i(0) in α-quartz SiO₂", "HSE06": 0.36, "DD-PBE0": 0.346, "r²SCAN": 0.368, "PBEsol": 0.372}, {"member": "N_i(0) in β-Ga₂O₃", "HSE06": 0.67, "DD-PBE0": 0.673, "r²SCAN": 0.664, "PBEsol": 0.61}], "agreement": {"margin": 0.02, "all methods": {"on_each_member's_sign": {"agree": 12, "disagree": 0, "too_close_to_tell": 2}, "on_each_pair's_order": {"agree": 81, "disagree": 0, "too_close_to_tell": 10}}, "DD-PBE0 against HSE06": {"on_each_member's_sign": {"agree": 12, "disagree": 0, "too_close_to_tell": 2}, "on_each_pair's_order": {"agree": 81, "disagree": 0, "too_close_to_tell": 10}, "mean_difference": -0.0025, "mean_absolute_difference_as_percent_of_the_mean_size": 1.1, "mean_absolute_difference_in_changes_between_members_as_percent_of_their_mean_size": 2.0}, "r²SCAN against HSE06": {"on_each_member's_sign": {"agree": 13, "disagree": 0, "too_close_to_tell": 1}, "on_each_pair's_order": {"agree": 81, "disagree": 0, "too_close_to_tell": 10}, "mean_difference": -0.00614, "mean_absolute_difference_as_percent_of_the_mean_size": 1.8, "mean_absolute_difference_in_changes_between_members_as_percent_of_their_mean_size": 2.6}, "PBEsol against HSE06": {"on_each_member's_sign": {"agree": 12, "disagree": 0, "too_close_to_tell": 2}, "on_each_pair's_order": {"agree": 81, "disagree": 0, "too_close_to_tell": 10}, "mean_difference": -0.0359, "mean_absolute_difference_as_percent_of_the_mean_size": 9.5, "mean_absolute_difference_in_changes_between_members_as_percent_of_their_mean_size": 11.9}}}]}